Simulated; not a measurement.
{"formula": "Rb3CeP2S8", "space_group": "P2_1", "property": "Bader charges", "method": {"name": "r²SCAN+rVV10, with Bader's analysis of the density", "program": "our DFT code", "known_error": "In our tests on over 100 crystals, our DFT code's and VASP's mean charges of an element differed by 0.01 e in the median, and by about 0.3 e at most, in perchlorates, where our DFT code's match a calculation with all the electrons."}, "notes": ["Sites are numbered by element in the order of the structure's list, and are given only where an element's atoms differ by 0.05 e or more.", "A Bader charge is not an oxidation state: in a salt it's usually smaller, and in an alloy it also counts how the atoms share the space.", "Our own script averages the atoms' charges, and gives any maximum of the density on a bond between two like atoms of a non-metal or metalloid to those atoms.", "The remaining notes are on the crystal's structure and ground state.", "r²SCAN leaves the 4f electron of trivalent Ce at the Fermi level, which can make an insulator a metal. A partly filled 4f shell has several states in r²SCAN, and a calculation can end in one that is up to 0.1 eV per atom above the lowest.", "r²SCAN+rVV10 can choose the wrong magnetic order, or give one to a crystal that really has none."], "caution": "The crystal's structure or ground state is in some doubt; see the notes after the results.", "values": {"mean_charges_e": {"Rb": 0.84, "Ce": 1.92, "P": 1.63, "S": -0.96}, "charges_of_unlike_sites_e": {"S1": -1.02, "S2": -0.95, "S3": -0.95, "S4": -0.94, "S5": -0.97, "S6": -0.95, "S7": -0.97, "S8": -0.95}, "mean_basin_volumes_Å3": {"Rb": 27.8, "Ce": 20.0, "P": 9.8, "S": 31.5}}, "structure": {"cell": {"a": 9.765, "b": 6.755, "c": 11.383, "beta": 89.4}, "sites": [["Rb", "2a", 0.0997, 0.0023, 0.3479], ["Rb", "2a", 0.1402, 0.5037, 0.0903], ["Rb", "2a", 0.3387, 0.5, 0.5697], ["Ce", "2a", 0.3869, 0.9838, 0.848], ["P", "2a", 0.1248, 0.0048, 0.6869], ["P", "2a", 0.4054, 0.0199, 0.1654], ["S", "2a", 0.058, 0.509, 0.3922], ["S", "2a", 0.1429, 0.7567, 0.7916], ["S", "2a", 0.1517, 0.2469, 0.7937], ["S", "2a", 0.2319, 0.0059, 0.0671], ["S", "2a", 0.2968, 0.9986, 0.5823], ["S", "2a", 0.3985, 0.2598, 0.274], ["S", "2a", 0.4319, 0.563, 0.948], ["S", "2a", 0.4221, 0.7685, 0.2627]], "relaxed_in": "r²SCAN+rVV10", "starting_structure": "a guess, made by putting other elements into another crystal's structure, and relaxing or resizing it with learned potentials"}, "ground_state": {"method": "r²SCAN+rVV10", "program": "our DFT code", "energy_above_hull_meV_per_atom": 0, "magnetic_order": "ferromagnetic", "kind_of_order_is_decided_in_this_method": false}, "notes_on_the_results": {"notes": ["The remaining notes are on the crystal's structure and ground state.", "The magnetic order is undecided, since the lowest states are too close to rank with confidence.", "The magnetic order is in doubt, since the runs that ranked the orders may have filled the orbitals differently.", "Beside the open 4f shell of trivalent Ce, the gap in r²SCAN+rVV10 usually opens at the 4f levels, and one of this size was typically a third of HSE06's in our tests."]}, "run_times": {"this_property": ["Our DFT code, r²SCAN+rVV10 single point with Bader charges (28 atoms, 48 k-points, spin-polarised): 10 min on 16 vCPUs (Intel Xeon)."]}}